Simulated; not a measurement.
{"material": "P4₂/nmc ZrO₂(001) on F-43m AlAs(100)", "family": "junctions of semiconductors and insulators", "design": {"substrate": "AlAs", "film": "ZrO2 P4_2/nmc", "fit": 1}, "method": "One abrupt interface between two stoichiometric slabs in vacuum, at 0 K, with the film strained to the substrate. Indices are on the axes of each space group's standard setting. Each crystal was relaxed beforehand in r²SCAN+rVV10 in VASP. The learned potential PET-MAD ranked its faces and endings, and with D3 chose the arrangement, and but for magnetic metals and some other magnets set the film's thinning and inner displacements and each slab's far face, which DFT holds as they are. r²SCAN+rVV10 in our DFT code (PAW, 480 eV, dipole correction) relaxed up to 6 Å on each side of the interface, and the same atoms of each slab alone, for up to three pairs of endings. The values are those of the pair with the highest work of separation less the cost of its two cuts, which is the potential's less what the bare slabs gain in DFT. Band edges are those of the unstrained bulk crystals in HSE06, plus any spin–orbit shift from r²SCAN in VASP, lined up by the atoms' potentials in each slab's middle, and followed to the interface along any field there.", "check_against_measurements": {"summary": "The valence offsets were compared with published measurements on 103 pairs, whatever face was measured, and the conduction offsets on 40, many of them derived from measured gaps. They were 0.91 and 0.93 eV off (root mean square). Half of the valence offsets were within 0.38 eV, but 19 missed by over 1 eV, and the worst by 3.9 eV. Sorted afterwards, those with a face that is said to be made neutral by a partly filled plane, or with a warning of a field, did no better than predicting no change, and those with a gap of over 6 eV were about 1.2 eV off. The work and the dipole are unchecked. About a fifth of the library was added after this comparison: most of its magnets, ordered alloys and semimetals, every crystal of over 24 atoms, and those with Pr, Nd or a noble gas.", "properties": {"valence offset": {"bar": "missed, with a mean error in a change of 0.92 eV, against a bar of 0.35 and 1.76 for predicting no change", "least_change_taken_as_resolved": "0.95 eV"}, "conduction offset": {"bar": "missed, with a mean error in a change of 0.70 eV, against a bar of 0.35 and 1.42 for predicting no change", "least_change_taken_as_resolved": "0.95 eV"}}}, "known_limit": "Our DFT code often warns that a k-mesh, which is shifted off Γ, lacks the crystal's symmetry. For 107 bulk crystals with that warning, the HSE06 gaps were within 0.1 eV of VASP's. Its effect on the slabs is untested.", "warnings": ["Nothing tests how far the two crystals would react in time, or whether this interface could be grown. Other faces, endings or oxygen contents can give very different values."], "caution": "Some of these results are doubtful; see the notes after them.", "substrate": {"formula": "AlAs", "space_group": "F-43m", "lattice_lengths_A": [5.667, 5.667, 5.667], "face": "(100)", "cells_in_the_ending": 2, "outer_planes_before_relaxing": "As, Al₂ at 1.4 Å, As₂ at 2.8 Å", "on_the_relaxed_bare_face": "each element's outermost atom lies at a depth of 0.0 Å for As and 1.8 Å for Al", "hse06_gap_eV": 1.98, "r2scan_rvv10_gap_without_spin_orbit_coupling_eV": 1.76, "spin_orbit_coupling_included": true, "bare_ionisation_energy_eV": 6.67, "bare_electron_affinity_eV": 4.69}, "film": {"formula": "ZrO2", "space_group": "P4_2/nmc", "lattice_lengths_A": [3.596, 3.596, 5.201], "face": "(001)", "cells_in_the_ending": 1, "outer_planes_before_relaxing": "O, Zr at 1.0 Å, O at 2.1 Å, O at 2.6 Å", "on_the_relaxed_bare_face": "each element's outermost atom lies at a depth of 0.0 Å for O and 0.9 Å for Zr", "note": "The lattice lengths are the unstrained crystal's, and the bare levels the strained film's.", "hse06_gap_eV": 5.69, "r2scan_rvv10_gap_without_spin_orbit_coupling_eV": 4.58, "spin_orbit_coupling_included": true, "bare_ionisation_energy_eV": 8.89, "bare_electron_affinity_eV": 3.2}, "fit": "5 cells of ZrO₂(001) on 4 of AlAs(100), with [2-10] along [01-1], in 64.2 Å² and 161 atoms; the film is strained by −0.3% and −0.3% in the plane and +0.3% along its normal", "values": {"valence_offset_eV": -3.81, "conduction_offset_eV": -0.1, "work_of_separation_J_per_m2": 1.48, "shortest_distance_across_A": 1.78, "interface_dipole_eV": -1.59, "alignment": "between types I and II, as the two conduction edges are nearly level"}, "standard_errors": {}, "definitions": {"valence_offset_eV": "The film's valence edge less the substrate's.", "conduction_offset_eV": "The film's conduction edge less the substrate's.", "work_of_separation_J_per_m2": "The energy to part the interface into two relaxed slabs, with the film still strained.", "shortest_distance_across_A": "The shortest distance between an atom of the substrate and one of the film.", "interface_dipole_eV": "How far joining raises the film's levels against the substrate's, from where a common vacuum level puts them."}, "search": ["the learned potential PET-MAD, with D3's dispersion, relaxed 32 placings of 2 pairs of endings, and has a work of separation of 1.45 J/m² for this one", "AlAs(100) is made neutral by a partly filled outer plane, and ends, before relaxing and in 2 cells of its face, in As, Al₂ at 1.4 Å, As₂ at 2.8 Å", "ZrO₂ ends, before relaxing and in one cell of its face, in O, Zr at 1.0 Å, O at 2.1 Å, O at 2.6 Å"], "other_endings": ["in the same DFT with AlAs ending in Al, As₂ at 1.4 Å, Al₂ at 2.8 Å, which ranks 0.13 J/m² behind: valence offset −4.06 eV, conduction offset −0.35 eV, dipole −0.84 eV and work of separation 1.03 J/m², with a bare ionisation energy of 5.67 eV for AlAs and O–Al nearest across (its joined cell's furthest atom, of Al, moved 1.51 Å; less sure, for a rearranged joined cell and a rearranged bare slab)"], "bonding": "shortest distance across 1.78 Å (O–Al, the film's atom first); contacts within 1.17 times their covalent radii and 0.7 Å of both atoms' shortest: O–Al 4.7 per nm² at 1.78–1.83 Å, O–As 1.6 per nm² at 1.98 Å, Zr–As 3.1 per nm² at 2.65–2.75 Å", "structure": {"cell_A": [[0.0, 8.015, 0.0], [-8.015, 0.0, 0.0], [0.0, 0.0, 51.84]], "symbols": "As Al Al As As Al Al As As Al Al As As Al Al As As Al Al As As Al Al As As Al Al As As Al Al As As Al Al As As Al Al As As Al Al As As Al Al As As Al Al As As Al Al As O Zr O O Zr O O Zr O O Zr O O Zr O O Zr O O Zr O O Zr O O Zr O O Zr O O Zr O O Zr O O Zr O O Zr O O Zr O O Zr O O Zr O O Zr O O Zr O O Zr O O Zr O O Zr O O Zr O O Zr O O Zr O O Zr O O Zr O O Zr O O Zr O O Zr O O Zr O O Zr O O Zr O O Zr O O Zr O", "substrate_atoms": 56, "positions_from_the_learned_potential_A": [[-2.0, 3.98, 6.78], [-3.48, 4.01, 8.57], [-0.53, 4.01, 8.58], [-0.0, 6.01, 9.89], [-8.01, 2.0, 9.89], [-2.0, 6.03, 11.32], [-2.0, 1.98, 11.32], [-2.0, 4.01, 12.73], [-6.01, 4.01, 12.73], [-0.0, 0.0, 14.15], [0.0, 4.01, 14.15], [-0.0, 6.01, 15.56], [0.0, 2.0, 15.56], [-2.0, 6.01, 16.98], [-2.0, 2.0, 16.98], [-2.0, 4.01, 18.4], [-6.01, 4.01, 18.4], [-0.0, 0.0, 19.81], [0.0, 4.01, 19.81], [-7.98, 5.98, 21.21], [-7.97, 2.03, 21.19], [-6.05, 2.04, 22.71], [-6.05, 5.91, 22.77], [-2.13, 4.16, 24.03], [-6.08, 3.95, 24.34], [-7.91, 0.06, 25.5], [-0.27, 3.94, 25.54], [-1.11, 1.85, 26.44], [-6.01, 7.99, 6.78], [-7.49, 8.01, 8.57], [-4.53, 0.0, 8.58], [-4.01, 2.0, 9.89], [-4.0, 6.01, 9.89], [-6.01, 2.03, 11.32], [-6.01, 5.99, 11.32], [-6.01, 0.0, 12.73], [-2.0, 0.0, 12.73], [-4.01, 4.01, 14.15], [-4.01, 0.0, 14.15], [-4.01, 2.0, 15.56], [-4.01, 6.01, 15.56], [-6.01, 2.0, 16.98], [-6.01, 6.01, 16.98], [-6.01, 0.0, 18.4], [-2.0, 0.0, 18.4], [-4.01, 4.01, 19.81], [-4.01, 0.0, 19.81], [-4.01, 2.02, 21.28], [-4.12, 6.0, 21.21], [-2.06, 6.01, 22.47], [-1.93, 2.09, 22.62], [-5.96, 7.99, 24.05], [-1.75, 7.96, 23.77], [-3.89, 3.1, 25.46], [-3.77, 0.6, 24.94], [-3.11, 7.4, 26.9], [-4.33, 0.73, 45.06], [-2.73, 1.53, 44.11], [-3.52, 3.13, 43.16], [-4.33, 0.72, 42.44], [-5.15, 2.32, 41.46], [-3.55, 3.12, 40.45], [-4.35, 0.71, 39.85], [-2.75, 1.52, 38.84], [-3.55, 3.12, 37.8], [-4.35, 0.71, 37.28], [-5.15, 2.32, 36.23], [-3.55, 3.12, 35.19], [-4.35, 0.71, 34.67], [-2.75, 1.52, 33.62], [-3.56, 3.11, 32.55], [-4.34, 0.69, 32.06], [-5.15, 2.26, 31.05], [-3.63, 3.22, 29.96], [-4.41, 0.8, 29.48], [-2.87, 1.73, 28.47], [-3.73, 3.37, 27.26], [-1.12, 2.33, 45.06], [-7.53, 3.13, 44.11], [-0.32, 4.73, 43.16], [-1.13, 2.33, 42.44], [-1.95, 3.92, 41.46], [-0.34, 4.72, 40.45], [-1.14, 2.31, 39.85], [-7.56, 3.12, 38.84], [-0.35, 4.72, 37.8], [-1.14, 2.32, 37.28], [-1.95, 3.92, 36.23], [-0.34, 4.72, 35.19], [-1.14, 2.32, 34.67], [-7.56, 3.12, 33.62], [-0.38, 4.71, 32.54], [-1.14, 2.32, 32.06], [-1.91, 3.95, 31.03], [-0.32, 4.78, 29.93], [-1.25, 2.45, 29.5], [-7.57, 2.97, 28.45], [-0.25, 4.63, 27.23], [-2.73, 5.54, 45.06], [-1.12, 6.34, 44.11], [-1.92, 7.94, 43.16], [-2.73, 5.53, 42.44], [-3.55, 7.13, 41.46], [-1.94, 7.93, 40.45], [-2.75, 5.52, 39.85], [-1.15, 6.32, 38.84], [-1.95, 7.92, 37.8], [-2.75, 5.52, 37.28], [-3.55, 7.12, 36.23], [-1.95, 7.93, 35.19], [-2.75, 5.52, 34.67], [-1.15, 6.32, 33.62], [-1.95, 7.93, 32.52], [-2.78, 5.54, 32.01], [-3.46, 7.18, 30.97], [-1.92, 8.0, 29.83], [-2.63, 5.53, 29.37], [-0.89, 6.23, 28.4], [-7.63, 7.21, 27.03], [-7.54, 7.14, 45.06], [-5.93, 7.94, 44.11], [-6.73, 1.53, 43.16], [-7.54, 7.14, 42.44], [-0.34, 0.71, 41.46], [-6.75, 1.51, 40.45], [-7.56, 7.12, 39.85], [-5.95, 7.93, 38.84], [-6.76, 1.51, 37.8], [-7.56, 7.13, 37.28], [-0.34, 0.71, 36.23], [-6.76, 1.52, 35.19], [-7.56, 7.12, 34.67], [-5.95, 7.93, 33.62], [-6.73, 1.52, 32.56], [-7.59, 7.13, 32.08], [-0.38, 0.69, 31.06], [-6.85, 1.59, 30.0], [-7.49, 7.15, 29.56], [-6.02, 8.0, 28.38], [-6.27, 1.71, 27.5], [-5.93, 3.93, 45.06], [-4.33, 4.73, 44.11], [-5.13, 6.34, 43.16], [-5.93, 3.93, 42.44], [-6.76, 5.52, 41.46], [-5.15, 6.32, 40.45], [-5.95, 3.92, 39.85], [-4.35, 4.72, 38.84], [-5.15, 6.32, 37.8], [-5.95, 3.92, 37.28], [-6.76, 5.52, 36.23], [-5.15, 6.32, 35.19], [-5.95, 3.92, 34.67], [-4.35, 4.72, 33.62], [-5.21, 6.3, 32.59], [-5.98, 3.9, 31.98], [-6.71, 5.56, 31.04], [-5.08, 6.34, 30.02], [-6.01, 4.07, 29.25], [-4.33, 4.85, 28.54], [-4.79, 6.54, 27.44]], "relaxed_positions_A": [[-2.0, 3.98, 6.78], [-3.48, 4.01, 8.57], [-0.53, 4.01, 8.58], [0.0, 6.01, 9.89], [-8.01, 2.0, 9.89], [-2.0, 6.03, 11.32], [-2.0, 1.98, 11.32], [-2.0, 4.01, 12.73], [-6.01, 4.01, 12.73], [0.0, 0.0, 14.15], [0.0, 4.01, 14.15], [0.0, 6.01, 15.56], [0.0, 2.0, 15.56], [-2.0, 6.01, 16.98], [-2.0, 2.0, 16.98], [-2.0, 4.01, 18.4], [-6.01, 4.01, 18.4], [0.0, 0.0, 19.81], [0.0, 4.01, 19.81], [-8.0, 5.98, 21.22], [-7.97, 2.03, 21.21], [-6.05, 2.05, 22.74], [-6.06, 5.91, 22.75], [-2.13, 4.15, 24.07], [-6.08, 3.99, 24.37], [-7.93, 0.01, 25.49], [-0.25, 3.98, 25.57], [-1.05, 1.85, 26.45], [-6.01, 7.99, 6.78], [-7.49, 8.01, 8.57], [-4.53, 0.0, 8.58], [-4.01, 2.0, 9.89], [-4.0, 6.01, 9.89], [-6.01, 2.03, 11.32], [-6.01, 5.99, 11.32], [-6.01, 0.0, 12.73], [-2.0, 0.0, 12.73], [-4.01, 4.01, 14.15], [-4.01, 0.0, 14.15], [-4.01, 2.0, 15.56], [-4.01, 6.01, 15.56], [-6.01, 2.0, 16.98], [-6.01, 6.01, 16.98], [-6.01, 0.0, 18.4], [-2.0, 0.0, 18.4], [-4.01, 4.01, 19.81], [-4.01, 0.0, 19.81], [-4.01, 2.02, 21.3], [-4.12, 6.0, 21.21], [-2.07, 6.0, 22.5], [-1.92, 2.1, 22.64], [-5.99, 7.96, 24.05], [-1.78, 7.97, 23.82], [-3.93, 3.11, 25.47], [-3.83, 0.62, 24.96], [-3.06, 7.35, 26.88], [-4.33, 0.74, 45.06], [-2.72, 1.53, 44.11], [-3.52, 3.14, 43.17], [-4.33, 0.73, 42.44], [-5.15, 2.32, 41.47], [-3.54, 3.12, 40.46], [-4.35, 0.72, 39.85], [-2.74, 1.52, 38.84], [-3.55, 3.12, 37.8], [-4.35, 0.72, 37.28], [-5.15, 2.32, 36.24], [-3.55, 3.12, 35.19], [-4.35, 0.72, 34.67], [-2.74, 1.52, 33.63], [-3.54, 3.12, 32.57], [-4.34, 0.71, 32.06], [-5.14, 2.28, 31.02], [-3.61, 3.22, 29.97], [-4.37, 0.77, 29.46], [-2.84, 1.75, 28.39], [-3.72, 3.41, 27.26], [-1.12, 2.34, 45.06], [-7.53, 3.14, 44.11], [-0.31, 4.74, 43.17], [-1.12, 2.33, 42.44], [-1.94, 3.93, 41.47], [-0.34, 4.73, 40.46], [-1.14, 2.32, 39.85], [-7.55, 3.13, 38.84], [-0.34, 4.73, 37.8], [-1.14, 2.32, 37.28], [-1.94, 3.93, 36.24], [-0.34, 4.73, 35.19], [-1.14, 2.32, 34.67], [-7.55, 3.13, 33.63], [-0.35, 4.72, 32.58], [-1.13, 2.33, 32.08], [-1.92, 3.96, 31.02], [-0.3, 4.77, 29.97], [-1.25, 2.45, 29.49], [-7.57, 2.98, 28.46], [-0.22, 4.65, 27.27], [-2.72, 5.54, 45.06], [-1.12, 6.34, 44.11], [-1.92, 7.95, 43.17], [-2.72, 5.54, 42.44], [-3.55, 7.13, 41.47], [-1.94, 7.93, 40.46], [-2.74, 5.53, 39.85], [-1.14, 6.33, 38.84], [-1.95, 7.93, 37.8], [-2.74, 5.53, 37.28], [-3.55, 7.13, 36.24], [-1.94, 7.93, 35.19], [-2.74, 5.53, 34.67], [-1.14, 6.33, 33.63], [-1.94, 7.95, 32.56], [-2.76, 5.56, 32.04], [-3.45, 7.2, 30.95], [-1.87, 7.98, 29.89], [-2.62, 5.53, 29.4], [-0.87, 6.25, 28.42], [-7.62, 7.23, 27.05], [-7.53, 7.15, 45.06], [-5.93, 7.95, 44.11], [-6.73, 1.53, 43.17], [-7.53, 7.14, 42.44], [-0.34, 0.72, 41.47], [-6.75, 1.52, 40.46], [-7.55, 7.13, 39.85], [-5.95, 7.93, 38.84], [-6.75, 1.52, 37.8], [-7.55, 7.13, 37.28], [-0.34, 0.72, 36.24], [-6.75, 1.52, 35.19], [-7.55, 7.13, 34.67], [-5.95, 7.93, 33.63], [-6.73, 1.52, 32.59], [-7.58, 7.13, 32.11], [-0.36, 0.7, 31.07], [-6.83, 1.58, 30.01], [-7.45, 7.14, 29.58], [-6.02, 8.01, 28.36], [-6.23, 1.73, 27.53], [-5.93, 3.94, 45.06], [-4.33, 4.74, 44.11], [-5.12, 6.34, 43.17], [-5.93, 3.94, 42.44], [-6.75, 5.53, 41.47], [-5.15, 6.33, 40.46], [-5.95, 3.92, 39.85], [-4.35, 4.73, 38.84], [-5.15, 6.33, 37.8], [-5.95, 3.93, 37.28], [-6.75, 5.53, 36.24], [-5.15, 6.33, 35.19], [-5.95, 3.93, 34.67], [-4.35, 4.73, 33.63], [-5.21, 6.31, 32.62], [-5.96, 3.9, 32.02], [-6.7, 5.56, 31.05], [-5.05, 6.3, 30.08], [-5.98, 4.04, 29.32], [-4.33, 4.86, 28.56], [-4.76, 6.56, 27.49]], "largest_force_eV_per_A": 0.071}, "notes_on_the_results": {"warnings": ["Alone, the slab of AlAs has states deep in its gap, as a face that isn't fully reconstructed does. Its bare levels, the dipole and the work may therefore be far from a real surface's, and so may the line-up where the crystals hardly bond.", "The joined cell has rearranged, moving an atom of As in AlAs by 1.6 Å and an atom of O in ZrO₂ by 2.5 Å, and another search could end elsewhere.", "The crystals have begun to react or mix, and the values include that. These atoms have lost at least half of their shortest bonds to their own crystal, and are bonded to the other: 1 As of AlAs (from Al to O)."]}, "run_times": ["structure search with the learned potential PET-MAD and D3 (161 atoms): 529 s on 16 vCPUs (AMD EPYC).", "r²SCAN+rVV10 potentials and edges of a bulk crystal in our DFT code, 2 runs (2 to 6 atoms): 4 s each on 16 vCPUs (AMD EPYC).", "HSE06 band edges of a bulk crystal in our DFT code, 2 runs (2 to 6 atoms): 6 s each on 16 vCPUs (AMD EPYC).", "r²SCAN+rVV10 relaxation of a slab in our DFT code, 5 runs (56 to 161 atoms): 30 to 635 s each on 16 vCPUs (AMD EPYC).", "r²SCAN+rVV10 single point of a slab in our DFT code, 5 runs (56 to 161 atoms): 34 to 442 s each on 16 vCPUs (AMD EPYC, Intel Xeon)."]}